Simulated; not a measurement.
{"series": "Pairs of N on a site of O with a defect on a site of Zr in zircon-type ZrSiO4, at the charge -2", "what_changes": "the partner", "about": "These values are gathered from the members' own records, and the series may have further members that aren't given here. A pair of members is compared in the methods that have both. The methods disagree on it if two put it in opposite orders, each by more than any stated margin, and it's otherwise too close to tell if one is within that margin. Signs are counted likewise. A percentage is null where the mean size is within the margin. Agreement between methods doesn't show that they're right.", "quantities": [{"quantity": "the relaxation volume with the Fermi level tied to the valence band's edge, in Å³", "methods_and_checks": ["Plane-wave PAW DFT, from supercells' stresses, with each method on its own lattice. Against measurements, and as a share of their mean size, HSE06 missed the volumes of 12 dopants in Si, Ge, GaAs and diamond by 20% on average, the pressure shifts of 16 levels in Si, Ge, GaAs and InP by 19%, and the traceless dipoles of 6 defects in Si and diamond by 26%, with every clear sign right. Most of those levels' shifts are largely the band's own. No other host was checked, and so no oxide or nitride."], "members": [{"member": "La on a site of Zr", "note": "In the search this pair lay above its separated parts at every Fermi level, so it isn't bound, and would last only while they can't move.", "HSE06": 21.7, "DD-r²SCAN": 21.3, "r²SCAN": 21.5}, {"member": "Y on a site of Zr", "note": "In the search this pair lay above its separated parts at every Fermi level, so it isn't bound, and would last only while they can't move.", "HSE06": 12.8, "DD-r²SCAN": 12.3, "r²SCAN": 12.5}], "agreement": {"margin": 0.7, "all methods": {"on_each_member's_sign": {"agree": 2, "disagree": 0}, "on_each_pair's_order": {"agree": 1, "disagree": 0}}, "DD-r²SCAN against HSE06": {"on_each_member's_sign": {"agree": 2, "disagree": 0}, "on_each_pair's_order": {"agree": 1, "disagree": 0}, "mean_difference": -0.45, "mean_absolute_difference_as_percent_of_the_mean_size": 2.6, "mean_absolute_difference_in_changes_between_members_as_percent_of_their_mean_size": 1.1}, "r²SCAN against HSE06": {"on_each_member's_sign": {"agree": 2, "disagree": 0}, "on_each_pair's_order": {"agree": 1, "disagree": 0}, "mean_difference": -0.25, "mean_absolute_difference_as_percent_of_the_mean_size": 1.4, "mean_absolute_difference_in_changes_between_members_as_percent_of_their_mean_size": 1.1}}}]}